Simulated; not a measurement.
{"material": "R-3 ZnSnF₆(01-12) on P6₃/mmc MoS₂(0001)", "family": "junctions of semiconductors and insulators", "design": {"substrate": "MoS2", "film": "ZnSnF6", "fit": 1}, "method": "One abrupt interface between two stoichiometric slabs in vacuum, at 0 K, with the film strained to the substrate. Indices are on the axes of each space group's standard setting. Each crystal was relaxed beforehand in r²SCAN+rVV10 in VASP. The learned potential PET-MAD ranked its faces and endings, and with D3 chose the arrangement, and but for magnetic metals and some other magnets set the film's thinning and inner displacements and each slab's far face, which DFT holds as they are. r²SCAN+rVV10 in our DFT code (PAW, 480 eV, dipole correction) relaxed up to 6 Å on each side of the interface, and the same atoms of each slab alone, for up to three pairs of endings. The values are those of the pair with the highest work of separation less the cost of its two cuts, which is the potential's less what the bare slabs gain in DFT. Band edges are those of the unstrained bulk crystals in HSE06, plus any spin–orbit shift from r²SCAN in VASP, lined up by the atoms' potentials in each slab's middle, and followed to the interface along any field there.", "check_against_measurements": {"summary": "The valence offsets were compared with published measurements on 103 pairs, whatever face was measured, and the conduction offsets on 40, many of them derived from measured gaps. They were 0.91 and 0.93 eV off (root mean square). Half of the valence offsets were within 0.38 eV, but 19 missed by over 1 eV, and the worst by 3.9 eV. Sorted afterwards, those with a face that is said to be made neutral by a partly filled plane, or with a warning of a field, did no better than predicting no change, and those with a gap of over 6 eV were about 1.2 eV off. The work and the dipole are unchecked. About a fifth of the library was added after this comparison: most of its magnets, ordered alloys and semimetals, every crystal of over 24 atoms, and those with Pr, Nd or a noble gas.", "properties": {"valence offset": {"bar": "missed, with a mean error in a change of 0.92 eV, against a bar of 0.35 and 1.76 for predicting no change", "least_change_taken_as_resolved": "0.95 eV"}, "conduction offset": {"bar": "missed, with a mean error in a change of 0.70 eV, against a bar of 0.35 and 1.42 for predicting no change", "least_change_taken_as_resolved": "0.95 eV"}}}, "known_limit": "Our DFT code often warns that a k-mesh, which is shifted off Γ, lacks the crystal's symmetry. For 107 bulk crystals with that warning, the HSE06 gaps were within 0.1 eV of VASP's. Its effect on the slabs is untested.", "warnings": ["Nothing tests how far the two crystals would react in time, or whether this interface could be grown. Other faces, endings or oxygen contents can give very different values."], "caution": "Some of these results are doubtful; see the notes after them.", "substrate": {"formula": "MoS2", "space_group": "P6_3/mmc", "lattice_lengths_A": [3.175, 3.175, 12.402], "face": "(0001)", "cells_in_the_ending": 1, "outer_planes_before_relaxing": "S, Mo at 1.6 Å", "on_the_relaxed_bare_face": "each element's outermost atom lies at a depth of 0.0 Å for S and 1.6 Å for Mo", "hse06_gap_eV": 1.45, "r2scan_rvv10_gap_without_spin_orbit_coupling_eV": 1.01, "spin_orbit_coupling_included": true, "bare_ionisation_energy_eV": 5.73, "bare_electron_affinity_eV": 4.29}, "film": {"formula": "ZnSnF6", "space_group": "R-3", "lattice_lengths_A": [5.0, 5.0, 13.991], "face": "(01-12)", "cells_in_the_ending": 1, "outer_planes_before_relaxing": "F, F₂ at 1.3 Å, ZnSn at 1.8 Å, F₂ at 2.4 Å (the cut goes through a plane of F₂, and leaves it partly filled, with F)", "on_the_relaxed_bare_face": "each element's outermost atom lies at a depth of 0.0 Å for F, 1.7 Å for Sn and 2.0 Å for Zn", "note": "The lattice lengths are the unstrained crystal's, and the bare levels the strained film's.", "hse06_gap_eV": 6.33, "r2scan_rvv10_gap_without_spin_orbit_coupling_eV": 4.55, "spin_orbit_coupling_included": true, "bare_ionisation_energy_eV": 12.04, "bare_electron_affinity_eV": 5.71}, "fit": "2 cells of ZnSnF₆(01-12) on 6 of MoS₂(0001), with [01-1-1] along [1-100], in 52.4 Å² and 152 atoms; the film is strained by +0.3% and −4.8% in the plane and +0.7% along its normal", "values": {"valence_offset_eV": -6.13, "conduction_offset_eV": -1.25, "work_of_separation_J_per_m2": 0.2, "shortest_distance_across_A": 2.89, "interface_dipole_eV": 0.17, "alignment": "staggered (type II), with the lower conduction edge in ZnSnF₆ and the higher valence edge in MoS₂"}, "standard_errors": {"valence_offset_eV": 0.2, "conduction_offset_eV": 0.2, "interface_dipole_eV": 0.2}, "definitions": {"valence_offset_eV": "The film's valence edge less the substrate's.", "conduction_offset_eV": "The film's conduction edge less the substrate's.", "work_of_separation_J_per_m2": "The energy to part the interface into two relaxed slabs, with the film still strained.", "shortest_distance_across_A": "The shortest distance between an atom of the substrate and one of the film.", "interface_dipole_eV": "How far joining raises the film's levels against the substrate's, from where a common vacuum level puts them.", "standard_errors": "Rough allowances for tied endings, a field in a slab, charge in r²SCAN's bands or a semimetal's gap on the k-mesh. They aren't statistical, and leave out the method's own error."}, "search": ["the learned potential PET-MAD, with D3's dispersion, relaxed 32 placings, and has a work of separation of 0.34 J/m² for this one", "MoS₂ ends, before relaxing and in one cell of its face, in S, Mo at 1.6 Å", "ZnSnF₆ ends, before relaxing and in one cell of its face, in F, F₂ at 1.3 Å, ZnSn at 1.8 Å, F₂ at 2.4 Å (the cut goes through a plane of F₂, and leaves it partly filled, with F)"], "other_endings": [], "bonding": "shortest distance across 2.89 Å (F–S, the film's atom first); contacts within 1.17 times their covalent radii and 0.7 Å of both atoms' shortest: none", "structure": {"cell_A": [[0.0, 5.499, 0.0], [-9.524, 0.0, 0.0], [0.0, 0.0, 56.0]], "symbols": "S Mo S S Mo S S Mo S S Mo S S Mo S S Mo S S Mo S S Mo S S Mo S S Mo S S Mo S S Mo S S Mo S S Mo S S Mo S S Mo S S Mo S S Mo S S Mo S S Mo S S Mo S S Mo S S Mo S S Mo S F F F Zn Sn F F F F F F Zn Sn F F F F F F Zn Sn F F F F F F Zn Sn F F F F F F Zn Sn F F F F F F Zn Sn F F F F F F Zn Sn F F F F F F Zn Sn F F F F F F Zn Sn F F F F F F Zn Sn F F F", "substrate_atoms": 72, "positions_from_the_learned_potential_A": [[-4.76, 0.92, 6.74], [-6.35, 1.83, 8.29], [-4.76, 0.92, 9.85], [-6.35, 1.83, 12.9], [-4.76, 0.92, 14.46], [-6.35, 1.83, 16.01], [-4.76, 0.92, 19.1], [-6.35, 1.83, 20.66], [-4.76, 0.92, 22.21], [-6.36, 1.85, 25.24], [-4.77, 0.94, 26.8], [-6.36, 1.85, 28.36], [-6.35, 3.67, 6.74], [-7.94, 4.58, 8.29], [-6.35, 3.67, 9.85], [-7.94, 4.58, 12.9], [-6.35, 3.67, 14.46], [-7.94, 4.58, 16.01], [-6.35, 3.67, 19.1], [-7.94, 4.58, 20.66], [-6.35, 3.67, 22.21], [-7.94, 4.59, 25.24], [-6.36, 3.68, 26.8], [-7.94, 4.58, 28.35], [-1.59, 0.92, 6.74], [-3.18, 1.83, 8.29], [-1.59, 0.92, 9.85], [-3.17, 1.83, 12.9], [-1.59, 0.92, 14.46], [-3.17, 1.83, 16.01], [-1.59, 0.92, 19.1], [-3.17, 1.83, 20.66], [-1.59, 0.92, 22.21], [-3.18, 1.85, 25.24], [-1.59, 0.93, 26.8], [-3.18, 1.87, 28.34], [-3.18, 3.67, 6.74], [-4.76, 4.58, 8.29], [-3.18, 3.67, 9.85], [-4.76, 4.58, 12.9], [-3.17, 3.67, 14.46], [-4.76, 4.58, 16.01], [-3.17, 3.67, 19.1], [-4.76, 4.58, 20.66], [-3.17, 3.67, 22.21], [-4.77, 4.6, 25.24], [-3.18, 3.69, 26.8], [-4.78, 4.6, 28.35], [-7.94, 0.92, 6.74], [-0.0, 1.83, 8.29], [-7.94, 0.92, 9.85], [-0.0, 1.83, 12.9], [-7.94, 0.92, 14.46], [-0.0, 1.83, 16.01], [-7.94, 0.92, 19.1], [-0.0, 1.83, 20.66], [-7.94, 0.92, 22.21], [-0.0, 1.85, 25.24], [-7.94, 0.92, 26.8], [-0.0, 1.85, 28.36], [-0.0, 3.67, 6.74], [-1.59, 4.58, 8.29], [-0.0, 3.67, 9.85], [-1.59, 4.58, 12.9], [-0.0, 3.67, 14.46], [-1.59, 4.58, 16.01], [-0.0, 3.67, 19.1], [-1.59, 4.58, 20.66], [-0.0, 3.67, 22.21], [-1.58, 4.6, 25.24], [-9.52, 3.68, 26.8], [-1.59, 4.6, 28.36], [-4.69, 2.88, 49.26], [-3.04, 0.98, 48.08], [-2.32, 3.74, 48.02], [-6.36, 5.41, 47.32], [-3.93, 2.68, 47.53], [-5.48, 1.6, 46.88], [-4.73, 4.41, 46.9], [-3.25, 2.46, 45.67], [-2.36, 5.19, 45.5], [-5.52, 3.25, 44.31], [-4.73, 0.47, 44.3], [-3.93, 2.21, 43.72], [-6.31, 4.96, 43.72], [-3.14, 3.95, 43.14], [-2.34, 1.17, 43.14], [-5.59, 4.73, 41.89], [-4.65, 1.97, 41.84], [-3.14, 0.03, 40.59], [-2.34, 2.75, 40.59], [-6.31, 4.49, 40.01], [-3.93, 1.74, 40.01], [-5.52, 0.74, 39.44], [-4.72, 3.46, 39.44], [-3.21, 1.51, 38.19], [-2.27, 4.25, 38.13], [-5.52, 2.31, 36.88], [-4.72, 5.04, 36.88], [-3.93, 1.27, 36.3], [-6.32, 4.02, 36.34], [-3.11, 2.99, 35.68], [-2.36, 0.21, 35.68], [-5.49, 3.79, 34.54], [-4.64, 1.03, 34.33], [-3.15, 4.5, 33.13], [-2.38, 1.83, 33.02], [-1.48, 3.55, 32.75], [-3.96, 0.73, 32.5], [-5.57, 5.16, 31.98], [-4.85, 2.41, 31.86], [-3.22, 0.39, 30.76], [-9.46, 2.88, 49.26], [-7.8, 0.98, 48.08], [-7.08, 3.74, 48.02], [-1.6, 5.41, 47.32], [-8.7, 2.68, 47.53], [-0.72, 1.6, 46.88], [-9.49, 4.41, 46.9], [-8.01, 2.46, 45.67], [-7.12, 5.19, 45.5], [-0.76, 3.25, 44.31], [-9.49, 0.47, 44.3], [-8.69, 2.21, 43.72], [-1.55, 4.96, 43.72], [-7.9, 3.95, 43.14], [-7.1, 1.17, 43.14], [-0.83, 4.73, 41.89], [-9.41, 1.97, 41.84], [-7.9, 0.03, 40.59], [-7.11, 2.75, 40.59], [-1.55, 4.49, 40.01], [-8.69, 1.74, 40.01], [-0.76, 0.74, 39.44], [-9.48, 3.46, 39.44], [-7.97, 1.51, 38.19], [-7.03, 4.25, 38.13], [-0.76, 2.31, 36.88], [-9.49, 5.04, 36.88], [-8.69, 1.27, 36.3], [-1.56, 4.03, 36.33], [-7.87, 2.99, 35.69], [-7.12, 0.21, 35.68], [-0.74, 3.78, 34.54], [-9.43, 1.01, 34.34], [-7.91, 4.51, 33.07], [-7.13, 1.82, 33.15], [-6.24, 3.5, 32.77], [-8.7, 0.77, 32.52], [-0.77, 5.2, 31.95], [-0.06, 2.47, 31.92], [-7.93, 0.65, 30.77]], "relaxed_positions_A": [[-4.76, 0.92, 6.74], [-6.35, 1.83, 8.29], [-4.76, 0.92, 9.85], [-6.35, 1.83, 12.9], [-4.76, 0.92, 14.46], [-6.35, 1.83, 16.01], [-4.76, 0.92, 19.1], [-6.35, 1.83, 20.66], [-4.76, 0.92, 22.21], [-6.36, 1.85, 25.27], [-4.77, 0.94, 26.83], [-6.35, 1.85, 28.39], [-6.35, 3.67, 6.74], [-7.94, 4.58, 8.29], [-6.35, 3.67, 9.85], [-7.94, 4.58, 12.9], [-6.35, 3.67, 14.46], [-7.94, 4.58, 16.01], [-6.35, 3.67, 19.1], [-7.94, 4.58, 20.66], [-6.35, 3.67, 22.21], [-7.94, 4.6, 25.27], [-6.35, 3.68, 26.82], [-7.94, 4.58, 28.38], [-1.59, 0.92, 6.74], [-3.18, 1.83, 8.29], [-1.59, 0.92, 9.85], [-3.17, 1.83, 12.9], [-1.59, 0.92, 14.46], [-3.17, 1.83, 16.01], [-1.59, 0.92, 19.1], [-3.17, 1.83, 20.66], [-1.59, 0.92, 22.21], [-3.18, 1.85, 25.27], [-1.59, 0.94, 26.83], [-3.18, 1.87, 28.37], [-3.18, 3.67, 6.74], [-4.76, 4.58, 8.29], [-3.18, 3.67, 9.85], [-4.76, 4.58, 12.9], [-3.17, 3.67, 14.46], [-4.76, 4.58, 16.01], [-3.17, 3.67, 19.1], [-4.76, 4.58, 20.66], [-3.17, 3.67, 22.21], [-4.77, 4.6, 25.27], [-3.18, 3.69, 26.82], [-4.77, 4.6, 28.38], [-7.94, 0.92, 6.74], [-0.0, 1.83, 8.29], [-7.94, 0.92, 9.85], [0.0, 1.83, 12.9], [-7.94, 0.92, 14.46], [0.0, 1.83, 16.01], [-7.94, 0.92, 19.1], [0.0, 1.83, 20.66], [-7.94, 0.92, 22.21], [-0.0, 1.85, 25.28], [-7.94, 0.93, 26.84], [-0.01, 1.85, 28.39], [-0.0, 3.67, 6.74], [-1.59, 4.58, 8.29], [-0.0, 3.67, 9.85], [-1.59, 4.58, 12.9], [0.0, 3.67, 14.46], [-1.59, 4.58, 16.01], [0.0, 3.67, 19.1], [-1.59, 4.58, 20.66], [0.0, 3.67, 22.21], [-1.59, 4.6, 25.27], [-9.53, 3.68, 26.82], [-1.59, 4.6, 28.38], [-4.7, 2.86, 49.25], [-3.05, 0.96, 48.07], [-2.32, 3.72, 48.01], [-6.37, 5.39, 47.31], [-3.94, 2.67, 47.53], [-5.49, 1.58, 46.88], [-4.73, 4.4, 46.89], [-3.26, 2.45, 45.67], [-2.36, 5.18, 45.49], [-5.53, 3.23, 44.3], [-4.74, 0.46, 44.3], [-3.93, 2.19, 43.71], [-6.32, 4.94, 43.71], [-3.15, 3.94, 43.14], [-2.34, 1.16, 43.14], [-5.6, 4.71, 41.89], [-4.66, 1.95, 41.83], [-3.14, 0.01, 40.58], [-2.35, 2.74, 40.58], [-6.32, 4.48, 40.01], [-3.94, 1.73, 40.01], [-5.53, 0.72, 39.43], [-4.73, 3.44, 39.43], [-3.22, 1.5, 38.18], [-2.28, 4.24, 38.12], [-5.52, 2.3, 36.87], [-4.73, 5.02, 36.87], [-3.95, 1.26, 36.26], [-6.32, 4.01, 36.32], [-3.13, 3.0, 35.72], [-2.34, 0.22, 35.72], [-5.52, 3.77, 34.54], [-4.64, 1.02, 34.34], [-3.14, 4.52, 33.2], [-2.41, 1.85, 33.08], [-1.51, 3.55, 32.72], [-3.95, 0.72, 32.5], [-5.56, 5.17, 32.03], [-4.85, 2.4, 31.9], [-3.15, 0.35, 30.82], [-9.46, 2.86, 49.25], [-7.81, 0.96, 48.07], [-7.09, 3.72, 48.01], [-1.61, 5.39, 47.31], [-8.7, 2.67, 47.53], [-0.72, 1.58, 46.88], [-9.5, 4.4, 46.89], [-8.02, 2.45, 45.67], [-7.12, 5.18, 45.49], [-0.77, 3.23, 44.3], [-9.5, 0.46, 44.3], [-8.7, 2.19, 43.71], [-1.56, 4.94, 43.71], [-7.91, 3.94, 43.14], [-7.11, 1.16, 43.14], [-0.83, 4.71, 41.89], [-9.42, 1.95, 41.83], [-7.91, 0.01, 40.58], [-7.11, 2.74, 40.58], [-1.55, 4.48, 40.01], [-8.7, 1.73, 40.01], [-0.76, 0.72, 39.43], [-9.49, 3.44, 39.43], [-7.98, 1.5, 38.18], [-7.04, 4.24, 38.12], [-0.76, 2.3, 36.87], [-9.49, 5.02, 36.87], [-8.71, 1.26, 36.26], [-1.56, 4.01, 36.32], [-7.9, 3.0, 35.73], [-7.1, 0.21, 35.71], [-0.76, 3.76, 34.54], [-9.43, 0.99, 34.36], [-7.91, 4.53, 33.12], [-7.16, 1.84, 33.22], [-6.26, 3.49, 32.73], [-8.69, 0.77, 32.53], [-0.76, 5.21, 32.0], [-0.06, 2.47, 31.97], [-7.84, 0.67, 30.84]], "largest_force_eV_per_A": 0.026}, "notes_on_the_results": {"warnings": ["ZnSnF₆'s bare levels, and so the dipole, are those of its partly filled plane, and may be far from a real surface's. So may the line-up, where the crystals hardly bond.", "In r²SCAN's narrower gaps the two crystals' bands overlap, so charge that passes between them may make the offsets too small."]}, "run_times": ["structure search with the learned potential PET-MAD and D3 (152 atoms): 358 s on 16 vCPUs (AMD EPYC).", "r²SCAN+rVV10 potentials and edges of a bulk crystal in our DFT code, 2 runs (6 to 8 atoms): 4 to 5 s each on 16 vCPUs (AMD EPYC, Intel Xeon).", "HSE06 band edges of a bulk crystal in our DFT code, 2 runs (6 to 8 atoms): 6 to 13 s each on 16 vCPUs (AMD EPYC).", "r²SCAN+rVV10 relaxation of a slab in our DFT code, 3 runs (72 to 152 atoms): 26 to 308 s each on 16 vCPUs (AMD EPYC).", "r²SCAN+rVV10 single point of a slab in our DFT code, 3 runs (72 to 152 atoms): 22 to 92 s each on 16 vCPUs (AMD EPYC)."]}